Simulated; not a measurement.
{"material": "I4/m Ti₄O₅(001) on P-4m2 InGaSb₂(100) [zincblende (110)]", "family": "metals on semiconductors and insulators", "design": {"substrate": "InGaSb2", "film": "Ti4O5", "fit": 1}, "method": "One abrupt interface between two stoichiometric slabs in vacuum, at 0 K, with the film strained to the substrate. Indices are on the axes of each space group's standard setting. Each crystal was relaxed beforehand in r²SCAN+rVV10 in VASP. The learned potential PET-MAD ranked its faces and endings, and with D3 chose the arrangement, and but for magnetic metals and some other magnets set the film's thinning and inner displacements and each slab's far face, which DFT holds as they are. r²SCAN+rVV10 in our DFT code (PAW, 480 eV, dipole correction) relaxed up to 6 Å on each side of the interface, and the same atoms of each slab alone, for up to three pairs of endings. The values are those of the pair with the highest work of separation less the cost of its two cuts, which is the potential's less what the bare slabs gain in DFT. Band edges are those of the unstrained bulk crystals in HSE06, plus any spin–orbit shift from r²SCAN in VASP, lined up by the atoms' potentials in each slab's middle, and followed to the interface along any field there.", "check_against_measurements": {"summary": "The barriers were compared with published measurements on 249 pairs, whatever face was measured and with a pair's two barriers related by its measured gap, and were 0.45 eV off for electrons and 0.53 for holes (root mean square), with the largest misses on wide gaps. Their differences between two substrates under one metal beat predicting none, though for electrons only narrowly without the gaps of over 5 eV, but those between two metals on one substrate didn't: they were 0.44 eV off against 0.38, though 70% of those measured at 0.2 eV or more had the right sign. The works were compared with those of 62 pairs, mostly from liquid drops on ceramics or glass and then raised by 28% (the median by which the solid metals' calculated surface energies exceed their liquids' measured surface tensions), and were 0.76 J/m² too high on average, most of all on nitrides, SiC and diamond, and their differences were worse than predicting none (1.04 against 0.54 J/m²). The dipole is unchecked. Where two metals' barriers were calculated to differ by 0.65 eV or more, the measured difference was typically a third of that, so a ranking of metals is the calculation's, and may not hold in real contacts. The 25 electron barriers that were calculated at 0.6 eV or less, with 1.5 eV or more for holes, were 0.5 eV too low on average. About a fifth of the library was added after this comparison: most of its magnets, ordered alloys and semimetals, every crystal of over 24 atoms, and those with Pr, Nd or a noble gas. Eleven electron barriers with those metals, seven of them Cr's, were then 0.77 eV off, or 0.43 without Cr on BN, which was 2.2 eV too low. Three more were stopped unfinished.", "properties": {"electron barrier": {"bar": "missed, with an error in a change of substrate of 0.63 eV, against a bar of 0.40 and 1.31 for predicting no change", "least_change_taken_as_resolved": "0.65 eV"}, "hole barrier": {"bar": "missed, with an error in a change of substrate of 0.80 eV, against a bar of 0.40 and 1.71 for predicting no change", "least_change_taken_as_resolved": "0.8 eV"}}, "failed": {"a barrier's change between two metals on one substrate": "an error of 0.44 eV, against a bar of 0.40 and 0.38 for predicting no change", "work of separation": "an error in a change of 1.04 J/m², against a bar of 0.45 and 0.54 for predicting no change"}}, "known_limit": "Against measurements of liquid metals on crystals with a gap, this method's works of separation did worse than predicting no change. They are those of ideal, clean faces, and can be many times the measured ones, above all on diamond, SiC and nitrides.", "warnings": ["Under this face, InGaSb₂'s ordered cell has planes with unlike shares of In and Ga, where a random alloy's are alike. So its bare levels and the values belong to this ordering and ending, and needn't be the alloy's.", "InGaSb₂ is a small ordered cell, which stands for a crystal whose mixed atoms are usually disordered. Its gap and band edges may differ from a random one's by a few tenths of an eV.", "Nothing tests how far the two crystals would react in time, or whether this interface could be grown. Other faces, endings or oxygen contents can give very different values."], "caution": "Some of these results are doubtful; see the notes after them.", "substrate": {"formula": "InGaSb2", "space_group": "P-4m2", "lattice_lengths_A": [4.445, 4.445, 6.388], "face": "(100)", "cells_in_the_ending": 1, "outer_planes_before_relaxing": "GaSb, InSb at 2.2 Å", "on_the_relaxed_bare_face": "each element's outermost atom lies at a depth of 0.0 Å for Sb, 0.9 Å for Ga and 2.4 Å for In", "hse06_gap_eV": 0.11, "r2scan_rvv10_gap_without_spin_orbit_coupling_eV": 0.06, "spin_orbit_coupling_included": true, "bare_ionisation_energy_eV": 4.58, "bare_electron_affinity_eV": 4.47}, "film": {"formula": "Ti4O5", "space_group": "I4/m", "lattice_lengths_A": [6.59, 6.59, 4.143], "face": "(001)", "cells_in_the_ending": 1, "outer_planes_before_relaxing": "Ti₄O₅, Ti₄O₅ at 2.1 Å", "on_the_relaxed_bare_face": "each element's outermost atom lies at a depth of 0.0 Å for O and 0.4 Å for Ti", "note": "The lattice lengths are the unstrained crystal's, and the bare levels the strained film's.", "bare_work_function_eV": 2.08}, "fit": "2 cells of Ti₄O₅(001) on 3 of InGaSb₂(100), with [100] along [001], in 85.2 Å² and 168 atoms; the film is strained by +1.2% and −3.1% in the plane and +0.7% along its normal", "values": {"electron_barrier_eV": 0.02, "hole_barrier_eV": 0.09, "work_of_separation_J_per_m2": 0.95, "shortest_distance_across_A": 2.62, "interface_dipole_eV": -2.42}, "standard_errors": {"electron_barrier_eV": 0.2, "hole_barrier_eV": 0.2, "interface_dipole_eV": 0.2}, "definitions": {"electron_barrier_eV": "The substrate's conduction edge less the Fermi level.", "hole_barrier_eV": "The Fermi level less the substrate's valence edge.", "work_of_separation_J_per_m2": "The energy to part the interface into two relaxed slabs, with the film still strained.", "shortest_distance_across_A": "The shortest distance between an atom of the substrate and one of the film.", "interface_dipole_eV": "How far joining raises the film's levels against the substrate's, from where a common vacuum level puts them.", "standard_errors": "Rough allowances for tied endings, a field in a slab, charge in r²SCAN's bands or a semimetal's gap on the k-mesh. They aren't statistical, and leave out the method's own error."}, "search": ["the learned potential PET-MAD, with D3's dispersion, relaxed 32 placings of 2 pairs of endings, and has a work of separation of 0.91 J/m² for this one", "InGaSb₂ ends, before relaxing and in one cell of its face, in GaSb, InSb at 2.2 Å", "Ti₄O₅ ends, before relaxing and in one cell of its face, in Ti₄O₅, Ti₄O₅ at 2.1 Å", "InGaSb₂'s indices are on its ordered cell's axes, and its (100) is the (110) face of its parent zincblende"], "other_endings": ["in the same DFT with InGaSb₂ ending in InSb, GaSb at 2.2 Å, which ranks 0.03 J/m² behind: electron barrier 0.06 eV, hole barrier 0.05 eV, dipole −2.31 eV and work of separation 0.91 J/m², with a bare ionisation energy of 4.44 eV for InGaSb₂ and Ti–In nearest across (its joined cell's furthest atom, of Ti, moved 0.56 Å; less sure, for charge in r²SCAN's own bands)"], "bonding": "shortest distance across 2.62 Å (Ti–Ga, the film's atom first); contacts within 1.17 times their covalent radii and 0.7 Å of both atoms' shortest: Ti–Ga 5.9 per nm² at 2.62–2.98 Å, Ti–Sb 7.0 per nm² at 2.79–3.37 Å", "structure": {"cell_A": [[0.0, 6.388, 0.0], [-13.334, 0.0, 0.0], [0.0, 0.0, 48.0]], "symbols": "In Sb Ga Sb In Sb Ga Sb In Sb Ga Sb In Sb Ga Sb In Sb Ga Sb In Sb Ga Sb In Sb Ga Sb In Sb Ga Sb In Sb Ga Sb In Sb Ga Sb In Sb Ga Sb In Sb Ga Sb In Sb Ga Sb In Sb Ga Sb In Sb Ga Sb Ti Ti Ti Ti O O O O O Ti Ti Ti Ti O O O O O Ti Ti Ti Ti O O O O O Ti Ti Ti Ti O O O O O Ti Ti Ti Ti O O O O O Ti Ti Ti Ti O O O O O Ti Ti Ti Ti O O O O O Ti Ti Ti Ti O O O O O Ti Ti Ti Ti O O O O O Ti Ti Ti Ti O O O O O Ti Ti Ti Ti O O O O O Ti Ti Ti Ti O O O O O", "substrate_atoms": 60, "positions_from_the_learned_potential_A": [[-8.9, 5.94, 8.04], [-6.67, 4.46, 7.29], [-6.66, 3.25, 9.67], [-8.89, 1.75, 9.73], [-8.89, 0.0, 11.95], [-6.67, 4.68, 11.95], [-6.67, 3.19, 14.17], [-8.89, 1.71, 14.17], [-8.89, 0.0, 16.4], [-6.67, 4.68, 16.4], [-6.67, 3.19, 18.62], [-8.89, 1.71, 18.62], [-8.89, 0.0, 20.84], [-6.67, 4.68, 20.84], [-6.63, 3.19, 23.06], [-8.87, 1.74, 23.04], [-8.95, 6.39, 25.21], [-6.71, 4.72, 25.25], [-6.87, 3.47, 27.56], [-8.7, 1.46, 27.59], [-4.45, 5.94, 8.04], [-2.23, 4.46, 7.29], [-2.22, 3.25, 9.67], [-4.44, 1.75, 9.73], [-4.44, 0.0, 11.95], [-2.22, 4.68, 11.95], [-2.22, 3.19, 14.17], [-4.44, 1.71, 14.17], [-4.44, 0.0, 16.4], [-2.22, 4.68, 16.4], [-2.22, 3.19, 18.62], [-4.44, 1.71, 18.62], [-4.44, 0.0, 20.84], [-2.22, 4.68, 20.84], [-2.23, 3.18, 23.06], [-4.43, 1.68, 23.1], [-4.43, 6.36, 25.36], [-2.2, 4.67, 25.28], [-1.99, 3.3, 27.54], [-4.52, 1.99, 27.39], [-0.01, 5.94, 8.04], [-11.12, 4.46, 7.29], [-11.11, 3.25, 9.67], [-13.33, 1.75, 9.73], [0.0, 0.0, 11.95], [-11.11, 4.68, 11.95], [-11.11, 3.19, 14.17], [0.0, 1.71, 14.17], [0.0, 0.0, 16.4], [-11.11, 4.68, 16.4], [-11.11, 3.19, 18.62], [0.0, 1.71, 18.62], [0.0, 0.0, 20.84], [-11.11, 4.68, 20.84], [-11.12, 3.16, 23.01], [-0.0, 1.69, 23.07], [-13.29, 6.33, 25.28], [-11.08, 4.61, 25.22], [-10.99, 3.22, 27.48], [-13.2, 1.69, 27.45], [-10.39, 1.12, 40.41], [-11.98, 3.7, 40.42], [-13.2, 6.35, 40.43], [-9.24, 4.92, 40.43], [-11.23, 5.6, 40.71], [-10.0, 3.1, 40.7], [-12.44, 1.77, 40.64], [-8.47, 0.42, 40.71], [-0.56, 4.42, 40.59], [-0.44, 4.22, 38.45], [-8.7, 0.57, 38.61], [-9.81, 2.96, 38.6], [-12.63, 1.83, 38.53], [-1.23, 2.39, 38.5], [-13.32, 6.25, 38.51], [-9.13, 4.93, 38.46], [-11.75, 3.76, 38.49], [-10.69, 1.08, 38.39], [-10.5, 1.0, 36.3], [-12.07, 3.74, 36.51], [-13.18, 6.13, 36.47], [-9.37, 4.97, 36.35], [-11.27, 5.56, 36.39], [-10.05, 3.02, 36.47], [-12.51, 1.7, 36.38], [-8.5, 0.46, 36.51], [-0.73, 4.25, 36.34], [-0.54, 4.13, 34.24], [-8.81, 0.47, 34.45], [-9.92, 2.89, 34.37], [-12.78, 1.74, 34.31], [-1.34, 2.3, 34.36], [-0.11, 6.17, 34.4], [-9.25, 4.84, 34.29], [-11.88, 3.61, 34.43], [-10.8, 1.0, 34.28], [-10.61, 0.89, 32.22], [-12.18, 3.6, 32.35], [-13.31, 6.0, 32.29], [-9.49, 4.88, 32.19], [-11.39, 5.44, 32.24], [-10.18, 2.94, 32.25], [-12.64, 1.57, 32.27], [-8.61, 0.38, 32.34], [-0.88, 4.11, 32.22], [-0.75, 4.01, 30.25], [-8.84, 0.49, 30.26], [-10.06, 2.96, 29.92], [-12.77, 1.44, 30.19], [-1.47, 2.16, 30.3], [-0.26, 5.99, 30.25], [-9.25, 4.85, 30.17], [-12.17, 3.4, 30.29], [-10.81, 1.03, 30.21], [-3.72, 1.12, 40.41], [-5.32, 3.7, 40.42], [-6.53, 6.35, 40.43], [-2.57, 4.92, 40.43], [-4.56, 5.6, 40.71], [-3.33, 3.1, 40.7], [-5.77, 1.77, 40.64], [-1.8, 0.42, 40.71], [-7.22, 4.42, 40.59], [-7.11, 4.22, 38.45], [-2.03, 0.57, 38.61], [-3.15, 2.96, 38.6], [-5.96, 1.83, 38.53], [-7.9, 2.39, 38.5], [-6.65, 6.25, 38.51], [-2.46, 4.93, 38.46], [-5.08, 3.76, 38.49], [-4.02, 1.08, 38.39], [-3.83, 1.0, 36.3], [-5.4, 3.74, 36.51], [-6.52, 6.13, 36.47], [-2.7, 4.97, 36.35], [-4.6, 5.56, 36.39], [-3.38, 3.02, 36.47], [-5.84, 1.7, 36.38], [-1.84, 0.46, 36.51], [-7.4, 4.25, 36.34], [-7.21, 4.14, 34.25], [-2.14, 0.47, 34.44], [-3.23, 2.86, 34.41], [-6.15, 1.76, 34.32], [-8.03, 2.32, 34.35], [-6.78, 6.17, 34.39], [-2.57, 4.83, 34.33], [-5.22, 3.61, 34.45], [-4.16, 1.01, 34.32], [-3.97, 0.9, 32.3], [-5.51, 3.57, 32.4], [-6.63, 6.12, 32.29], [-2.9, 4.86, 32.29], [-4.77, 5.46, 32.31], [-3.52, 2.92, 32.35], [-5.95, 1.61, 32.31], [-1.95, 0.33, 32.36], [-7.48, 4.22, 32.22], [-7.27, 4.16, 30.18], [-2.23, 0.35, 30.39], [-3.38, 2.92, 29.87], [-6.09, 1.67, 29.68], [-8.03, 2.35, 30.31], [-6.82, 6.2, 30.26], [-2.73, 4.78, 30.31], [-5.38, 3.44, 30.35], [-4.12, 1.07, 30.33]], "relaxed_positions_A": [[-8.9, 5.94, 8.04], [-6.67, 4.46, 7.29], [-6.66, 3.25, 9.67], [-8.89, 1.75, 9.73], [-8.89, 0.0, 11.95], [-6.67, 4.68, 11.95], [-6.67, 3.19, 14.17], [-8.89, 1.71, 14.17], [-8.89, 0.0, 16.4], [-6.67, 4.68, 16.4], [-6.67, 3.19, 18.62], [-8.89, 1.71, 18.62], [-8.89, 0.0, 20.84], [-6.67, 4.68, 20.84], [-6.62, 3.19, 23.06], [-8.88, 1.76, 23.02], [-8.93, 6.37, 25.16], [-6.7, 4.7, 25.25], [-6.97, 3.44, 27.56], [-8.72, 1.4, 27.55], [-4.45, 5.94, 8.04], [-2.23, 4.46, 7.29], [-2.22, 3.25, 9.67], [-4.44, 1.75, 9.73], [-4.44, 0.0, 11.95], [-2.22, 4.68, 11.95], [-2.22, 3.19, 14.17], [-4.44, 1.71, 14.17], [-4.44, 0.0, 16.4], [-2.22, 4.68, 16.4], [-2.22, 3.19, 18.62], [-4.44, 1.71, 18.62], [-4.44, 0.0, 20.84], [-2.22, 4.68, 20.84], [-2.23, 3.2, 23.08], [-4.43, 1.67, 23.11], [-4.44, 6.37, 25.39], [-2.2, 4.67, 25.33], [-2.01, 3.31, 27.6], [-4.54, 2.02, 27.39], [-0.01, 5.94, 8.04], [-11.12, 4.46, 7.29], [-11.11, 3.25, 9.67], [-13.33, 1.75, 9.73], [0.0, 0.0, 11.95], [-11.11, 4.68, 11.95], [-11.11, 3.19, 14.17], [0.0, 1.71, 14.17], [0.0, 0.0, 16.4], [-11.11, 4.68, 16.4], [-11.11, 3.19, 18.62], [0.0, 1.71, 18.62], [0.0, 0.0, 20.84], [-11.11, 4.68, 20.84], [-11.14, 3.16, 23.02], [-0.02, 1.68, 23.09], [-13.29, 6.34, 25.3], [-11.08, 4.62, 25.22], [-10.98, 3.26, 27.49], [-13.19, 1.69, 27.49], [-10.5, 0.97, 40.45], [-12.1, 3.55, 40.46], [-13.31, 6.2, 40.48], [-9.35, 4.77, 40.47], [-11.34, 5.45, 40.75], [-10.11, 2.95, 40.74], [-12.55, 1.62, 40.68], [-8.58, 0.27, 40.76], [-0.67, 4.27, 40.63], [-0.55, 4.07, 38.49], [-8.81, 0.42, 38.66], [-9.93, 2.81, 38.65], [-12.74, 1.68, 38.57], [-1.34, 2.24, 38.55], [-13.43, 6.1, 38.55], [-9.24, 4.78, 38.51], [-11.86, 3.61, 38.54], [-10.8, 0.93, 38.43], [-10.61, 0.85, 36.35], [-12.18, 3.59, 36.56], [-13.3, 5.98, 36.51], [-9.48, 4.82, 36.39], [-11.38, 5.41, 36.44], [-10.16, 2.87, 36.51], [-12.62, 1.55, 36.42], [-8.61, 0.31, 36.56], [-0.84, 4.1, 36.39], [-0.65, 4.0, 34.29], [-8.88, 0.38, 34.5], [-10.01, 2.85, 34.38], [-12.89, 1.58, 34.36], [-1.45, 2.2, 34.37], [-0.21, 6.03, 34.44], [-9.33, 4.78, 34.35], [-11.98, 3.46, 34.46], [-10.88, 0.95, 34.31], [-10.75, 0.84, 32.22], [-12.21, 3.55, 32.36], [-13.37, 6.0, 32.29], [-9.55, 4.72, 32.28], [-11.45, 5.38, 32.28], [-10.24, 2.82, 32.25], [-12.74, 1.56, 32.33], [-8.74, 0.25, 32.34], [-0.91, 4.09, 32.25], [-0.84, 3.98, 30.25], [-8.87, 0.47, 30.23], [-10.08, 2.94, 29.93], [-12.77, 1.37, 30.24], [-1.49, 2.1, 30.33], [-0.29, 5.95, 30.26], [-9.29, 4.81, 30.26], [-12.2, 3.36, 30.33], [-10.83, 0.98, 30.17], [-3.83, 0.97, 40.45], [-5.43, 3.55, 40.46], [-6.64, 6.2, 40.48], [-2.68, 4.77, 40.47], [-4.67, 5.45, 40.75], [-3.44, 2.95, 40.74], [-5.88, 1.62, 40.68], [-1.91, 0.27, 40.76], [-7.34, 4.27, 40.63], [-7.22, 4.07, 38.49], [-2.14, 0.42, 38.66], [-3.26, 2.81, 38.65], [-6.07, 1.68, 38.57], [-8.01, 2.24, 38.55], [-6.76, 6.1, 38.55], [-2.58, 4.78, 38.51], [-5.19, 3.61, 38.54], [-4.13, 0.93, 38.43], [-3.94, 0.85, 36.35], [-5.51, 3.59, 36.56], [-6.63, 5.98, 36.51], [-2.81, 4.82, 36.39], [-4.72, 5.41, 36.44], [-3.49, 2.87, 36.51], [-5.96, 1.55, 36.42], [-1.95, 0.31, 36.56], [-7.51, 4.1, 36.39], [-7.34, 4.02, 34.3], [-2.22, 0.37, 34.5], [-3.34, 2.84, 34.4], [-6.23, 1.58, 34.36], [-8.12, 2.2, 34.35], [-6.87, 6.02, 34.45], [-2.66, 4.76, 34.38], [-5.33, 3.47, 34.49], [-4.22, 0.95, 34.33], [-4.06, 0.81, 32.26], [-5.56, 3.5, 32.42], [-6.72, 6.12, 32.35], [-2.98, 4.76, 32.37], [-4.87, 5.39, 32.36], [-3.57, 2.81, 32.31], [-6.04, 1.59, 32.33], [-2.04, 0.22, 32.38], [-7.53, 4.18, 32.27], [-7.34, 4.1, 30.16], [-2.3, 0.34, 30.37], [-3.39, 2.85, 29.98], [-6.1, 1.57, 29.67], [-8.07, 2.29, 30.3], [-6.88, 6.16, 30.32], [-2.78, 4.77, 30.39], [-5.46, 3.35, 30.38], [-4.25, 0.98, 30.31]], "largest_force_eV_per_A": 0.077}, "notes_on_the_results": {"warnings": ["r²SCAN inverts InGaSb₂'s bands, at least with spin–orbit coupling, so its shifts are those of its p and s levels at Γ, which were told apart once beforehand. Its edges are less sure for that.", "The Fermi level has reached r²SCAN's own conduction band, whose carriers hold it back, so the barriers are less sure. The edges are read just behind the relaxed atoms."]}, "run_times": ["structure search with the learned potential PET-MAD and D3 (168 atoms): 337 s on 16 vCPUs (AMD EPYC).", "r²SCAN+rVV10 potentials and edges of a bulk crystal in our DFT code (4 atoms): 4 s on 16 vCPUs (AMD EPYC).", "HSE06 band edges of a bulk crystal in our DFT code (4 atoms): 6 s on 16 vCPUs (AMD EPYC).", "r²SCAN+rVV10 relaxation of a slab in our DFT code, 5 runs (60 to 168 atoms): 98 to 2,694 s each on 16 vCPUs (AMD EPYC, Intel Xeon).", "r²SCAN+rVV10 single point of a slab in our DFT code, 2 runs (168 atoms): 318 to 335 s each on 60 vCPUs (AMD EPYC, Intel Xeon).", "r²SCAN+rVV10 single point of a slab in our DFT code, 3 runs (60 to 108 atoms): 97 to 129 s each on 16 vCPUs (AMD EPYC)."]}